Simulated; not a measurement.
{"material": "Fm-3m LuS(100) on F-43m VFeSb(100)", "family": "metals on semiconductors and insulators", "design": {"substrate": "VFeSb", "film": "LuS", "fit": 1}, "method": "One abrupt interface between two stoichiometric slabs in vacuum, at 0 K, with the film strained to the substrate. Indices are on the axes of each space group's standard setting. Each crystal was relaxed beforehand in r²SCAN+rVV10 in VASP. The learned potential PET-MAD ranked its faces and endings, and with D3 chose the arrangement, and but for magnetic metals and some other magnets set the film's thinning and inner displacements and each slab's far face, which DFT holds as they are. r²SCAN+rVV10 in our DFT code (PAW, 480 eV, dipole correction) relaxed up to 6 Å on each side of the interface, and the same atoms of each slab alone, for up to three pairs of endings. The values are those of the pair with the highest work of separation less the cost of its two cuts, which is the potential's less what the bare slabs gain in DFT. Band edges are those of the unstrained bulk crystals in HSE06, plus any spin–orbit shift from r²SCAN in VASP, lined up by the atoms' potentials in each slab's middle, and followed to the interface along any field there.", "check_against_measurements": {"summary": "The barriers were compared with published measurements on 249 pairs, whatever face was measured and with a pair's two barriers related by its measured gap, and were 0.45 eV off for electrons and 0.53 for holes (root mean square), with the largest misses on wide gaps. Their differences between two substrates under one metal beat predicting none, though for electrons only narrowly without the gaps of over 5 eV, but those between two metals on one substrate didn't: they were 0.44 eV off against 0.38, though 70% of those measured at 0.2 eV or more had the right sign. The works were compared with those of 62 pairs, mostly from liquid drops on ceramics or glass and then raised by 28% (the median by which the solid metals' calculated surface energies exceed their liquids' measured surface tensions), and were 0.76 J/m² too high on average, most of all on nitrides, SiC and diamond, and their differences were worse than predicting none (1.04 against 0.54 J/m²). The dipole is unchecked. Where two metals' barriers were calculated to differ by 0.65 eV or more, the measured difference was typically a third of that, so a ranking of metals is the calculation's, and may not hold in real contacts. The 25 electron barriers that were calculated at 0.6 eV or less, with 1.5 eV or more for holes, were 0.5 eV too low on average. About a fifth of the library was added after this comparison: most of its magnets, ordered alloys and semimetals, every crystal of over 24 atoms, and those with Pr, Nd or a noble gas. Eleven electron barriers with those metals, seven of them Cr's, were then 0.77 eV off, or 0.43 without Cr on BN, which was 2.2 eV too low. Three more were stopped unfinished.", "properties": {"electron barrier": {"bar": "missed, with an error in a change of substrate of 0.63 eV, against a bar of 0.40 and 1.31 for predicting no change", "least_change_taken_as_resolved": "0.65 eV"}, "hole barrier": {"bar": "missed, with an error in a change of substrate of 0.80 eV, against a bar of 0.40 and 1.71 for predicting no change", "least_change_taken_as_resolved": "0.8 eV"}}, "failed": {"a barrier's change between two metals on one substrate": "an error of 0.44 eV, against a bar of 0.40 and 0.38 for predicting no change", "work of separation": "an error in a change of 1.04 J/m², against a bar of 0.45 and 0.54 for predicting no change"}}, "known_limit": "Against measurements of liquid metals on crystals with a gap, this method's works of separation did worse than predicting no change. They are those of ideal, clean faces, and can be many times the measured ones, above all on diamond, SiC and nitrides. Where our DFT code holds a lanthanide's 4f shell in the core, it uses pslibrary's PAW files with an added f projector. That projector was set by agreement with VASP, so a repeat in VASP isn't wholly independent. Our DFT code often warns that a k-mesh, which is shifted off Γ, lacks the crystal's symmetry. For 107 bulk crystals with that warning, the HSE06 gaps were within 0.1 eV of VASP's. Its effect on the slabs is untested.", "warnings": ["The 4f electrons of Lu are held in the core, as for a trivalent atom, by pslibrary's PAW files with an added f projector that was set by agreement with VASP.", "Nothing tests how far the two crystals would react in time, or whether this interface could be grown. Other faces, endings or oxygen contents can give very different values."], "caution": "Some of these results are doubtful; see the notes after them.", "substrate": {"formula": "VFeSb", "space_group": "F-43m", "lattice_lengths_A": [5.738, 5.738, 5.738], "face": "(100)", "cells_in_the_ending": 2, "outer_planes_before_relaxing": "Fe, V₂Sb₂ at 1.4 Å, Fe₂ at 2.9 Å", "on_the_relaxed_bare_face": "each element's outermost atom lies at a depth of 0.0 Å for Fe, 0.9 Å for Sb and 1.3 Å for V", "hse06_gap_eV": 1.44, "r2scan_rvv10_gap_without_spin_orbit_coupling_eV": 0.6, "spin_orbit_coupling_included": true, "bare_ionisation_energy_eV": 4.64, "bare_electron_affinity_eV": 3.2}, "film": {"formula": "LuS", "space_group": "Fm-3m", "lattice_lengths_A": [5.339, 5.339, 5.339], "face": "(100)", "cells_in_the_ending": 1, "outer_planes_before_relaxing": "LuS, LuS at 2.7 Å", "on_the_relaxed_bare_face": "each element's outermost atom lies at a depth of 0.0 Å for S and 0.5 Å for Lu", "note": "The lattice lengths are the unstrained crystal's, and the bare levels the strained film's.", "bare_work_function_eV": 2.61}, "fit": "5 cells of LuS(100) on 4 of VFeSb(100), with [031] along [01-1], in 65.9 Å² and 146 atoms; the film is strained by −3.9% and −3.9% in the plane and +0.4% along its normal", "values": {"electron_barrier_eV": 0.73, "hole_barrier_eV": 0.71, "work_of_separation_J_per_m2": 2.23, "shortest_distance_across_A": 2.36, "interface_dipole_eV": -1.31}, "standard_errors": {}, "definitions": {"electron_barrier_eV": "The substrate's conduction edge less the Fermi level.", "hole_barrier_eV": "The Fermi level less the substrate's valence edge.", "work_of_separation_J_per_m2": "The energy to part the interface into two relaxed slabs, with the film still strained.", "shortest_distance_across_A": "The shortest distance between an atom of the substrate and one of the film.", "interface_dipole_eV": "How far joining raises the film's levels against the substrate's, from where a common vacuum level puts them."}, "search": ["the learned potential PET-MAD, with D3's dispersion, relaxed 32 placings, and has a work of separation of 2.21 J/m² for this one", "VFeSb(100) is made neutral by a partly filled outer plane, and ends, before relaxing and in 2 cells of its face, in Fe, V₂Sb₂ at 1.4 Å, Fe₂ at 2.9 Å", "LuS ends, before relaxing and in one cell of its face, in LuS, LuS at 2.7 Å"], "other_endings": [], "bonding": "shortest distance across 2.36 Å (S–Fe, the film's atom first); contacts within 1.17 times their covalent radii and 0.7 Å of both atoms' shortest: S–Fe 3.0 per nm² at 2.36 Å, Lu–Fe 9.1 per nm² at 2.63–2.93 Å, Lu–V 6.1 per nm² at 3.00–3.17 Å, Lu–Sb 12.1 per nm² at 3.04–3.27 Å", "structure": {"cell_A": [[0.0, 8.115, 0.0], [-8.115, 0.0, 0.0], [0.0, 0.0, 50.4]], "symbols": "Fe V Sb V Sb Fe Fe V Sb V Sb Fe Fe V Sb V Sb Fe Fe V Sb V Sb Fe Fe V Sb V Sb Fe Fe V Sb V Sb Fe Fe V Sb V Sb Fe Fe V Sb V Sb Fe Fe V Sb V Sb Fe Fe V Sb V Sb Fe Fe V Sb V Sb Fe Fe V Sb V Sb Fe Fe V Sb V Sb Fe Fe V Sb V Sb Fe Fe V Sb V Sb Fe Fe V Sb V Sb Fe Lu S Lu S Lu S Lu S Lu S Lu S Lu S Lu S Lu S Lu S Lu S Lu S Lu S Lu S Lu S Lu S Lu S Lu S Lu S Lu S Lu S Lu S Lu S Lu S Lu S", "substrate_atoms": 96, "positions_from_the_learned_potential_A": [[-0.0, 6.09, 7.37], [-5.78, 2.03, 8.68], [-0.01, 3.74, 8.3], [-2.35, 2.03, 8.68], [-0.01, 0.32, 8.3], [-2.03, 4.06, 9.92], [-6.09, 4.06, 9.92], [-0.0, 0.0, 11.3], [-2.03, 2.03, 11.39], [-8.11, 4.06, 11.3], [-6.09, 2.03, 11.4], [-0.0, 6.09, 12.79], [0.0, 2.03, 12.79], [-6.09, 2.03, 14.23], [-0.0, 4.06, 14.23], [-2.03, 2.03, 14.23], [0.0, 0.0, 14.23], [-2.03, 4.06, 15.66], [-6.09, 4.06, 15.66], [-0.0, 0.0, 17.1], [-2.03, 2.03, 17.1], [0.0, 4.06, 17.1], [-6.09, 2.03, 17.1], [0.0, 6.09, 18.53], [0.0, 2.03, 18.53], [-6.09, 2.03, 19.96], [0.0, 4.06, 19.96], [-2.03, 2.03, 19.96], [0.0, 0.0, 19.96], [-2.03, 4.06, 21.4], [-6.09, 4.06, 21.4], [-0.0, 0.0, 22.83], [-2.03, 2.03, 22.83], [0.0, 4.06, 22.83], [-6.09, 2.03, 22.83], [0.0, 6.09, 24.27], [0.0, 2.03, 24.27], [-6.09, 2.03, 25.71], [-0.02, 4.06, 25.69], [-6.08, 6.09, 25.7], [-0.03, 8.11, 25.63], [-2.02, 4.05, 27.27], [-6.08, 4.05, 27.15], [-8.08, 0.26, 28.34], [-2.21, 1.97, 28.86], [-8.09, 3.73, 28.44], [-5.69, 2.0, 28.6], [-7.87, 1.9, 29.79], [-4.06, 2.03, 7.37], [-1.72, 6.09, 8.68], [-4.06, 7.79, 8.3], [-6.41, 6.09, 8.68], [-4.06, 4.38, 8.3], [-6.09, 0.0, 9.92], [-2.03, 0.0, 9.92], [-4.06, 4.06, 11.3], [-6.09, 6.09, 11.39], [-4.06, 0.0, 11.3], [-2.03, 6.09, 11.4], [-4.06, 2.03, 12.79], [-4.06, 6.09, 12.79], [-2.03, 6.09, 14.23], [-4.06, 0.0, 14.23], [-6.09, 6.09, 14.23], [-4.06, 4.06, 14.23], [-6.09, 0.0, 15.66], [-2.03, 0.0, 15.66], [-4.06, 4.06, 17.1], [-6.09, 6.09, 17.1], [-4.06, 0.0, 17.1], [-2.03, 6.09, 17.1], [-4.06, 2.03, 18.53], [-4.06, 6.09, 18.53], [-2.03, 6.09, 19.96], [-4.06, 0.0, 19.96], [-6.09, 6.09, 19.96], [-4.06, 4.06, 19.96], [-6.09, 0.0, 21.4], [-2.03, 0.0, 21.4], [-4.06, 4.06, 22.83], [-6.09, 6.09, 22.83], [-4.06, 0.0, 22.83], [-2.03, 6.09, 22.83], [-4.06, 2.03, 24.27], [-4.06, 6.09, 24.27], [-2.03, 6.09, 25.8], [-4.02, 0.0, 25.63], [-2.02, 2.03, 25.79], [-4.03, 4.06, 25.69], [-6.08, 8.11, 27.02], [-2.03, 8.1, 27.16], [-4.09, 4.38, 28.44], [-6.49, 6.1, 28.6], [-4.09, 7.85, 28.34], [-1.85, 6.13, 28.86], [-4.31, 6.2, 29.79], [-1.22, 2.43, 42.62], [-6.9, 1.62, 43.03], [-6.9, 1.62, 40.13], [-1.22, 2.43, 40.05], [-1.22, 2.43, 37.41], [-6.9, 1.62, 37.41], [-6.9, 1.62, 34.7], [-1.22, 2.44, 34.66], [-1.25, 2.47, 31.88], [-6.87, 1.6, 31.93], [-6.09, 4.05, 42.62], [-3.65, 3.24, 43.03], [-3.65, 3.24, 40.13], [-6.09, 4.06, 40.05], [-6.09, 4.06, 37.41], [-3.65, 3.25, 37.41], [-3.67, 3.23, 34.77], [-6.09, 4.05, 34.69], [-6.09, 4.05, 30.93], [-3.79, 3.19, 32.09], [-7.71, 7.3, 42.62], [-5.28, 6.49, 43.03], [-5.28, 6.49, 40.13], [-7.71, 7.3, 40.05], [-7.71, 7.3, 37.41], [-5.28, 6.49, 37.41], [-5.28, 6.49, 34.7], [-7.71, 7.31, 34.68], [-7.79, 7.32, 31.14], [-5.31, 6.49, 31.94], [-4.46, 0.81, 42.62], [-2.03, 8.11, 43.03], [-2.03, 8.11, 40.13], [-4.47, 0.81, 40.05], [-4.47, 0.81, 37.41], [-2.03, 8.11, 37.41], [-2.03, 8.11, 34.79], [-4.47, 0.8, 34.67], [-4.39, 0.77, 31.15], [-2.03, 8.11, 32.15], [-2.84, 5.68, 42.62], [-0.41, 4.86, 43.03], [-0.41, 4.87, 40.13], [-2.84, 5.68, 40.05], [-2.84, 5.68, 37.41], [-0.41, 4.87, 37.41], [-0.4, 4.88, 34.77], [-2.85, 5.67, 34.66], [-2.8, 5.63, 31.88], [-0.27, 4.9, 32.1]], "relaxed_positions_A": [[-0.0, 6.09, 7.37], [-5.78, 2.03, 8.68], [-0.01, 3.74, 8.3], [-2.35, 2.03, 8.68], [-0.01, 0.32, 8.3], [-2.03, 4.06, 9.92], [-6.09, 4.06, 9.92], [-0.0, 0.0, 11.3], [-2.03, 2.03, 11.39], [-8.11, 4.06, 11.3], [-6.09, 2.03, 11.4], [0.0, 6.09, 12.79], [0.0, 2.03, 12.79], [-6.09, 2.03, 14.23], [0.0, 4.06, 14.23], [-2.03, 2.03, 14.23], [0.0, 0.0, 14.23], [-2.03, 4.06, 15.66], [-6.09, 4.06, 15.66], [0.0, 0.0, 17.1], [-2.03, 2.03, 17.1], [0.0, 4.06, 17.1], [-6.09, 2.03, 17.1], [0.0, 6.09, 18.53], [0.0, 2.03, 18.53], [-6.09, 2.03, 19.96], [0.0, 4.06, 19.96], [-2.03, 2.03, 19.96], [0.0, 0.0, 19.96], [-2.03, 4.06, 21.4], [-6.09, 4.06, 21.4], [0.0, 0.0, 22.83], [-2.03, 2.03, 22.83], [0.0, 4.06, 22.83], [-6.09, 2.03, 22.83], [0.0, 6.09, 24.27], [0.0, 2.03, 24.27], [-6.11, 2.02, 25.72], [-0.03, 4.08, 25.68], [-6.06, 6.1, 25.72], [-0.05, 8.1, 25.63], [-2.03, 4.06, 27.29], [-6.09, 4.06, 27.15], [-8.05, 0.4, 28.31], [-2.2, 1.96, 28.93], [-8.06, 3.6, 28.4], [-5.64, 2.0, 28.57], [-7.79, 1.88, 29.88], [-4.06, 2.03, 7.37], [-1.72, 6.09, 8.68], [-4.06, 7.79, 8.3], [-6.41, 6.09, 8.68], [-4.06, 4.38, 8.3], [-6.09, 0.0, 9.92], [-2.03, 0.0, 9.92], [-4.06, 4.06, 11.3], [-6.09, 6.09, 11.39], [-4.06, 0.0, 11.3], [-2.03, 6.09, 11.4], [-4.06, 2.03, 12.79], [-4.06, 6.09, 12.79], [-2.03, 6.09, 14.23], [-4.06, 0.0, 14.23], [-6.09, 6.09, 14.23], [-4.06, 4.06, 14.23], [-6.09, 0.0, 15.66], [-2.03, 0.0, 15.66], [-4.06, 4.06, 17.1], [-6.09, 6.09, 17.1], [-4.06, 0.0, 17.1], [-2.03, 6.09, 17.1], [-4.06, 2.03, 18.53], [-4.06, 6.09, 18.53], [-2.03, 6.09, 19.96], [-4.06, 0.0, 19.96], [-6.09, 6.09, 19.96], [-4.06, 4.06, 19.96], [-6.09, 0.0, 21.4], [-2.03, 0.0, 21.4], [-4.06, 4.06, 22.83], [-6.09, 6.09, 22.83], [-4.06, 0.0, 22.83], [-2.03, 6.09, 22.83], [-4.06, 2.03, 24.27], [-4.06, 6.09, 24.27], [-2.06, 6.09, 25.87], [-4.01, 0.02, 25.63], [-2.0, 2.03, 25.87], [-4.03, 4.04, 25.68], [-6.09, 8.11, 27.01], [-2.03, 8.11, 27.19], [-4.12, 4.51, 28.4], [-6.54, 6.12, 28.57], [-4.13, 7.71, 28.31], [-1.86, 6.15, 28.93], [-4.38, 6.23, 29.88], [-1.22, 2.43, 42.69], [-6.9, 1.62, 43.1], [-6.9, 1.62, 40.21], [-1.22, 2.43, 40.12], [-1.22, 2.43, 37.48], [-6.9, 1.62, 37.48], [-6.9, 1.62, 34.69], [-1.21, 2.44, 34.73], [-1.25, 2.46, 31.9], [-6.84, 1.59, 32.02], [-6.09, 4.05, 42.69], [-3.65, 3.24, 43.1], [-3.65, 3.24, 40.21], [-6.09, 4.05, 40.12], [-6.09, 4.05, 37.48], [-3.65, 3.24, 37.48], [-3.66, 3.24, 34.76], [-6.09, 4.05, 34.8], [-6.09, 4.06, 30.84], [-3.8, 3.2, 32.14], [-7.71, 7.3, 42.69], [-5.27, 6.48, 43.1], [-5.28, 6.49, 40.21], [-7.71, 7.3, 40.12], [-7.71, 7.3, 37.48], [-5.28, 6.49, 37.48], [-5.27, 6.49, 34.69], [-7.71, 7.31, 34.78], [-7.8, 7.34, 31.05], [-5.33, 6.52, 32.02], [-4.46, 0.8, 42.69], [-2.03, 8.11, 43.1], [-2.03, 8.11, 40.21], [-4.47, 0.81, 40.12], [-4.46, 0.81, 37.48], [-2.03, 8.11, 37.48], [-2.03, 8.11, 34.78], [-4.47, 0.8, 34.78], [-4.38, 0.77, 31.05], [-2.03, 8.11, 32.16], [-2.84, 5.67, 42.69], [-0.41, 4.86, 43.1], [-0.41, 4.86, 40.21], [-2.84, 5.68, 40.12], [-2.84, 5.68, 37.48], [-0.41, 4.87, 37.48], [-0.4, 4.87, 34.76], [-2.85, 5.67, 34.73], [-2.81, 5.65, 31.9], [-0.26, 4.91, 32.14]], "largest_force_eV_per_A": 0.063}, "notes_on_the_results": {"warnings": ["Alone, the slab of VFeSb has states deep in its gap, as a face that isn't fully reconstructed does. Its bare levels, the dipole and the work may therefore be far from a real surface's, and so may the line-up where the crystals hardly bond.", "The joined cell has rearranged, moving an atom of Lu in LuS by 1.3 Å, and another search could end elsewhere."]}, "run_times": ["structure search with the learned potential PET-MAD and D3 (146 atoms): 226 s on 16 vCPUs (AMD EPYC).", "r²SCAN+rVV10 potentials and edges of a bulk crystal in our DFT code (3 atoms): 7 s on 16 vCPUs (Intel Xeon).", "HSE06 band edges of a bulk crystal in our DFT code (3 atoms): 13 s on 16 vCPUs (AMD EPYC).", "r²SCAN+rVV10 relaxation of a slab in our DFT code, 2 runs (50 to 146 atoms): 118 to 5,725 s each on 16 vCPUs (Intel Xeon).", "r²SCAN+rVV10 single point of a slab in our DFT code, 2 runs (50 to 146 atoms): 95 to 12,516 s each on 16 vCPUs (Intel Xeon).", "r²SCAN+rVV10 relaxation of a slab in our DFT code (96 atoms): 54 s on 16 vCPUs (AMD EPYC).", "r²SCAN+rVV10 single point of a slab in our DFT code (96 atoms): 188 s on 16 vCPUs (AMD EPYC)."]}